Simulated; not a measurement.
{"material": "Cccm SrGa₂Te₄(010) on P-3m1 HfSe₂(0001)", "family": "junctions of semiconductors and insulators", "design": {"substrate": "HfSe2", "film": "SrGa2Te4", "fit": 1}, "method": "One abrupt interface between two stoichiometric slabs in vacuum, at 0 K, with the film strained to the substrate. Indices are on the axes of each space group's standard setting. Each crystal was relaxed beforehand in r²SCAN+rVV10 in VASP. The learned potential PET-MAD ranked its faces and endings, and with D3 chose the arrangement, and but for magnetic metals and some other magnets set the film's thinning and inner displacements and each slab's far face, which DFT holds as they are. r²SCAN+rVV10 in our DFT code (PAW, 480 eV, dipole correction) relaxed up to 6 Å on each side of the interface, and the same atoms of each slab alone, for up to three pairs of endings. The values are those of the pair with the highest work of separation less the cost of its two cuts, which is the potential's less what the bare slabs gain in DFT. Band edges are those of the unstrained bulk crystals in HSE06, plus any spin–orbit shift from r²SCAN in VASP, lined up by the atoms' potentials in each slab's middle, and followed to the interface along any field there.", "check_against_measurements": {"summary": "The valence offsets were compared with published measurements on 103 pairs, whatever face was measured, and the conduction offsets on 40, many of them derived from measured gaps. They were 0.91 and 0.93 eV off (root mean square). Half of the valence offsets were within 0.38 eV, but 19 missed by over 1 eV, and the worst by 3.9 eV. Sorted afterwards, those with a face that is said to be made neutral by a partly filled plane, or with a warning of a field, did no better than predicting no change, and those with a gap of over 6 eV were about 1.2 eV off. The work and the dipole are unchecked. About a fifth of the library was added after this comparison: most of its magnets, ordered alloys and semimetals, every crystal of over 24 atoms, and those with Pr, Nd or a noble gas.", "properties": {"valence offset": {"bar": "missed, with a mean error in a change of 0.92 eV, against a bar of 0.35 and 1.76 for predicting no change", "least_change_taken_as_resolved": "0.95 eV"}, "conduction offset": {"bar": "missed, with a mean error in a change of 0.70 eV, against a bar of 0.35 and 1.42 for predicting no change", "least_change_taken_as_resolved": "0.95 eV"}}}, "known_limit": "Our DFT code often warns that a k-mesh, which is shifted off Γ, lacks the crystal's symmetry. For 107 bulk crystals with that warning, the HSE06 gaps were within 0.1 eV of VASP's. Its effect on the slabs is untested.", "warnings": ["Nothing tests how far the two crystals would react in time, or whether this interface could be grown. Other faces, endings or oxygen contents can give very different values."], "caution": "Some of these results are doubtful; see the notes after them.", "substrate": {"formula": "HfSe2", "space_group": "P-3m1", "lattice_lengths_A": [3.755, 3.755, 6.19], "face": "(0001)", "cells_in_the_ending": 1, "outer_planes_before_relaxing": "Se, Hf at 1.6 Å", "on_the_relaxed_bare_face": "each element's outermost atom lies at a depth of 0.0 Å for Se and 1.5 Å for Hf", "hse06_gap_eV": 1.0, "r2scan_rvv10_gap_without_spin_orbit_coupling_eV": 0.78, "spin_orbit_coupling_included": true, "bare_ionisation_energy_eV": 5.86, "bare_electron_affinity_eV": 4.87}, "film": {"formula": "SrGa2Te4", "space_group": "Cccm", "lattice_lengths_A": [6.724, 11.68, 11.715], "face": "(010)", "cells_in_the_ending": 1, "outer_planes_before_relaxing": "Sr, Te₂ at 0.9 Å, Ga₄Te₄ at 2.9 Å (the cut goes through a plane of Sr₂, and leaves it partly filled, with Sr)", "on_the_relaxed_bare_face": "each element's outermost atom lies at a depth of 0.0 Å for Sr, 0.2 Å for Te and 2.3 Å for Ga", "note": "The lattice lengths are the unstrained crystal's, and the bare levels the strained film's.", "hse06_gap_eV": 0.85, "r2scan_rvv10_gap_without_spin_orbit_coupling_eV": 0.66, "spin_orbit_coupling_included": true, "bare_ionisation_energy_eV": 3.94, "bare_electron_affinity_eV": 3.09}, "fit": "1 cell of SrGa₂Te₄(010) on 6 of HfSe₂(0001), with [100] along [1-100], in 73.3 Å² and 128 atoms; the film is strained by −3.3% and −3.9% in the plane and +2.6% along its normal", "values": {"valence_offset_eV": 0.75, "conduction_offset_eV": 0.6, "work_of_separation_J_per_m2": 0.33, "shortest_distance_across_A": 3.19, "interface_dipole_eV": -1.18, "alignment": "staggered (type II), with the lower conduction edge in HfSe₂ and the higher valence edge in SrGa₂Te₄"}, "standard_errors": {}, "definitions": {"valence_offset_eV": "The film's valence edge less the substrate's.", "conduction_offset_eV": "The film's conduction edge less the substrate's.", "work_of_separation_J_per_m2": "The energy to part the interface into two relaxed slabs, with the film still strained.", "shortest_distance_across_A": "The shortest distance between an atom of the substrate and one of the film.", "interface_dipole_eV": "How far joining raises the film's levels against the substrate's, from where a common vacuum level puts them."}, "search": ["the learned potential PET-MAD, with D3's dispersion, relaxed 32 placings, and has a work of separation of 0.43 J/m² for this one", "HfSe₂ ends, before relaxing and in one cell of its face, in Se, Hf at 1.6 Å", "SrGa₂Te₄ ends, before relaxing and in one cell of its face, in Sr, Te₂ at 0.9 Å, Ga₄Te₄ at 2.9 Å (the cut goes through a plane of Sr₂, and leaves it partly filled, with Sr)"], "other_endings": [], "bonding": "shortest distance across 3.19 Å (Sr–Se, the film's atom first); contacts within 1.17 times their covalent radii and 0.7 Å of both atoms' shortest: Sr–Se 4.1 per nm² at 3.19–3.62 Å", "structure": {"cell_A": [[0.0, 6.503, 0.0], [-11.264, 0.0, 0.0], [0.0, 0.0, 60.48]], "symbols": "Se Hf Se Se Hf Se Se Hf Se Se Hf Se Se Hf Se Se Hf Se Se Hf Se Se Hf Se Se Hf Se Se Hf Se Se Hf Se Se Hf Se Se Hf Se Se Hf Se Se Hf Se Se Hf Se Se Hf Se Se Hf Se Se Hf Se Se Hf Se Se Hf Se Se Hf Se Se Hf Se Se Hf Se Sr Te Te Ga Ga Te Te Te Te Ga Ga Te Te Sr Sr Te Te Ga Ga Te Te Te Te Ga Ga Te Te Sr Sr Te Te Ga Ga Te Te Te Te Ga Ga Te Te Sr Sr Te Te Ga Ga Te Te Te Te Ga Ga Te Te Sr", "substrate_atoms": 72, "positions_from_the_learned_potential_A": [[-5.63, 1.08, 6.68], [-7.51, 6.5, 8.23], [-7.51, 2.17, 9.78], [-5.63, 1.08, 12.89], [-7.51, -0.0, 14.44], [-7.51, 2.17, 16.0], [-5.63, 1.08, 19.08], [-7.51, -0.0, 20.63], [-7.51, 2.17, 22.19], [-5.63, 1.09, 25.26], [-7.53, 0.01, 26.75], [-7.51, 2.14, 28.42], [-7.51, 4.33, 6.68], [-9.39, 3.25, 8.23], [-9.39, 5.42, 9.78], [-7.51, 4.34, 12.89], [-9.39, 3.25, 14.44], [-9.39, 5.42, 16.0], [-7.51, 4.34, 19.08], [-9.39, 3.25, 20.63], [-9.39, 5.42, 22.19], [-7.52, 4.31, 25.29], [-9.42, 3.23, 26.84], [-9.37, 5.42, 28.4], [-1.88, 1.08, 6.68], [-3.76, 6.5, 8.23], [-3.76, 2.17, 9.78], [-1.88, 1.08, 12.89], [-3.75, -0.0, 14.44], [-3.75, 2.17, 16.0], [-1.88, 1.08, 19.08], [-3.75, -0.0, 20.63], [-3.75, 2.17, 22.19], [-1.88, 1.11, 25.29], [-3.72, 0.03, 26.83], [-3.77, 2.18, 28.41], [-3.76, 4.33, 6.68], [-5.64, 3.25, 8.23], [-5.63, 5.42, 9.78], [-3.75, 4.34, 12.89], [-5.63, 3.25, 14.44], [-5.63, 5.42, 16.0], [-3.75, 4.34, 19.08], [-5.63, 3.25, 20.63], [-5.63, 5.42, 22.19], [-3.76, 4.35, 25.3], [-5.62, 3.22, 26.82], [-5.65, 5.44, 28.34], [-9.39, 1.08, 6.68], [-0.0, 6.5, 8.23], [-0.0, 2.17, 9.78], [-9.39, 1.08, 12.89], [0.0, 0.0, 14.44], [-0.0, 2.17, 16.0], [-9.39, 1.08, 19.08], [0.0, 0.0, 20.63], [-0.0, 2.17, 22.19], [-9.42, 1.09, 25.28], [-0.04, 0.02, 26.86], [-0.01, 2.19, 28.39], [-0.0, 4.33, 6.68], [-1.88, 3.25, 8.23], [-1.88, 5.42, 9.78], [-0.0, 4.34, 12.89], [-1.88, 3.25, 14.44], [-1.88, 5.42, 16.0], [-0.0, 4.34, 19.08], [-1.88, 3.25, 20.63], [-1.88, 5.42, 22.19], [-0.0, 4.36, 25.31], [-1.89, 3.28, 26.86], [-1.89, 5.45, 28.43], [-1.74, 6.03, 53.8], [-10.13, 4.53, 53.62], [-4.63, 0.99, 53.62], [-10.1, 2.86, 51.56], [-4.65, 2.66, 51.56], [-0.88, 1.22, 51.35], [-8.12, 1.2, 51.54], [-2.6, 4.3, 51.36], [-6.63, 4.32, 51.53], [-10.09, 6.06, 51.43], [-4.65, 5.96, 51.42], [-10.19, 4.41, 49.4], [-4.56, 1.11, 49.4], [-1.74, 2.76, 48.51], [-7.38, 2.76, 48.51], [-10.2, 1.17, 47.59], [-4.55, 4.35, 47.59], [-10.19, 6.02, 45.57], [-4.57, 6.01, 45.57], [-0.96, 4.4, 45.51], [-8.15, 4.38, 45.52], [-2.52, 1.13, 45.51], [-6.6, 1.15, 45.51], [-10.19, 2.76, 45.45], [-4.55, 2.77, 45.45], [-10.18, 1.1, 43.43], [-4.57, 4.42, 43.43], [-1.74, 6.02, 42.52], [-7.38, 6.01, 42.52], [-10.2, 4.43, 41.6], [-4.55, 1.1, 41.6], [-10.19, 2.77, 39.58], [-4.57, 2.75, 39.58], [-0.96, 1.14, 39.52], [-8.15, 1.13, 39.52], [-2.52, 4.38, 39.52], [-6.6, 4.4, 39.52], [-10.19, 6.01, 39.46], [-4.55, 6.02, 39.46], [-10.18, 4.35, 37.44], [-4.57, 1.17, 37.44], [-1.74, 2.76, 36.53], [-7.38, 2.76, 36.53], [-10.18, 1.13, 35.72], [-4.57, 4.4, 35.73], [-10.25, 5.96, 33.7], [-4.48, 6.04, 33.68], [-0.98, 4.33, 33.6], [-8.19, 4.34, 33.62], [-2.5, 1.18, 33.6], [-6.55, 1.16, 33.66], [-10.23, 2.68, 33.53], [-4.51, 2.82, 33.56], [-10.3, 0.98, 31.58], [-4.48, 4.5, 31.58], [-7.38, 6.08, 30.91]], "relaxed_positions_A": [[-5.63, 1.08, 6.68], [-7.51, 6.5, 8.23], [-7.51, 2.17, 9.78], [-5.63, 1.08, 12.89], [-7.51, 0.0, 14.44], [-7.51, 2.17, 16.0], [-5.63, 1.08, 19.08], [-7.51, 0.0, 20.63], [-7.51, 2.17, 22.19], [-5.63, 1.09, 25.25], [-7.53, 0.0, 26.75], [-7.51, 2.15, 28.41], [-7.51, 4.33, 6.68], [-9.39, 3.25, 8.23], [-9.39, 5.42, 9.78], [-7.51, 4.34, 12.89], [-9.39, 3.25, 14.44], [-9.39, 5.42, 16.0], [-7.51, 4.34, 19.08], [-9.39, 3.25, 20.63], [-9.39, 5.42, 22.19], [-7.53, 4.31, 25.27], [-9.42, 3.24, 26.83], [-9.38, 5.43, 28.4], [-1.88, 1.08, 6.68], [-3.76, 6.5, 8.23], [-3.76, 2.17, 9.78], [-1.88, 1.08, 12.89], [-3.75, 0.0, 14.44], [-3.75, 2.17, 16.0], [-1.88, 1.08, 19.08], [-3.75, 0.0, 20.63], [-3.75, 2.17, 22.19], [-1.88, 1.11, 25.28], [-3.74, 0.03, 26.83], [-3.78, 2.18, 28.41], [-3.76, 4.33, 6.68], [-5.64, 3.25, 8.23], [-5.63, 5.42, 9.78], [-3.75, 4.34, 12.89], [-5.63, 3.25, 14.44], [-5.63, 5.42, 16.0], [-3.75, 4.34, 19.08], [-5.63, 3.25, 20.63], [-5.63, 5.42, 22.19], [-3.76, 4.35, 25.29], [-5.63, 3.24, 26.81], [-5.65, 5.44, 28.34], [-9.39, 1.08, 6.68], [-0.0, 6.5, 8.23], [-0.0, 2.17, 9.78], [-9.39, 1.08, 12.89], [0.0, 0.0, 14.44], [0.0, 2.17, 16.0], [-9.39, 1.08, 19.08], [0.0, 0.0, 20.63], [0.0, 2.17, 22.19], [-9.42, 1.09, 25.27], [-0.04, 0.03, 26.86], [-0.01, 2.19, 28.4], [-0.0, 4.33, 6.68], [-1.88, 3.25, 8.23], [-1.88, 5.42, 9.78], [0.0, 4.34, 12.89], [-1.88, 3.25, 14.44], [-1.88, 5.42, 16.0], [0.0, 4.34, 19.08], [-1.88, 3.25, 20.63], [-1.88, 5.42, 22.19], [-0.01, 4.36, 25.3], [-1.89, 3.29, 26.87], [-1.9, 5.45, 28.43], [-1.74, 6.02, 53.86], [-10.12, 4.52, 53.67], [-4.63, 0.99, 53.67], [-10.1, 2.86, 51.62], [-4.64, 2.65, 51.62], [-0.88, 1.22, 51.4], [-8.11, 1.2, 51.59], [-2.59, 4.29, 51.42], [-6.63, 4.32, 51.58], [-10.08, 6.06, 51.49], [-4.65, 5.96, 51.48], [-10.18, 4.41, 49.46], [-4.55, 1.11, 49.46], [-1.74, 2.76, 48.56], [-7.37, 2.76, 48.56], [-10.19, 1.17, 47.64], [-4.55, 4.35, 47.64], [-10.18, 6.02, 45.62], [-4.56, 6.0, 45.62], [-0.96, 4.39, 45.57], [-8.15, 4.38, 45.57], [-2.52, 1.12, 45.57], [-6.59, 1.14, 45.57], [-10.19, 2.75, 45.51], [-4.55, 2.76, 45.51], [-10.18, 1.1, 43.49], [-4.56, 4.42, 43.49], [-1.74, 6.01, 42.57], [-7.37, 6.01, 42.57], [-10.19, 4.42, 41.65], [-4.55, 1.1, 41.65], [-10.18, 2.76, 39.63], [-4.56, 2.75, 39.63], [-0.96, 1.14, 39.58], [-8.15, 1.13, 39.58], [-2.52, 4.37, 39.58], [-6.59, 4.39, 39.57], [-10.19, 6.0, 39.52], [-4.55, 6.01, 39.51], [-10.18, 4.35, 37.49], [-4.56, 1.17, 37.49], [-1.74, 2.76, 36.58], [-7.37, 2.76, 36.58], [-10.17, 1.13, 35.72], [-4.57, 4.39, 35.73], [-10.25, 5.96, 33.7], [-4.48, 6.03, 33.69], [-0.98, 4.32, 33.6], [-8.18, 4.33, 33.63], [-2.5, 1.18, 33.6], [-6.55, 1.16, 33.67], [-10.23, 2.68, 33.54], [-4.51, 2.82, 33.57], [-10.29, 0.99, 31.56], [-4.48, 4.48, 31.57], [-7.38, 6.07, 30.95]], "largest_force_eV_per_A": 0.032}, "notes_on_the_results": {"warnings": ["SrGa₂Te₄'s bare levels, and so the dipole, are those of its partly filled plane, and may be far from a real surface's. So may the line-up, where the crystals hardly bond."]}, "run_times": ["structure search with the learned potential PET-MAD and D3 (128 atoms): 94 s on 16 vCPUs (AMD EPYC).", "r²SCAN+rVV10 potentials and edges of a bulk crystal in our DFT code, 2 runs (3 to 14 atoms): 3 to 12 s each on 16 vCPUs (AMD EPYC, Intel Xeon).", "HSE06 band edges of a bulk crystal in our DFT code, 2 runs (3 to 14 atoms): 6 to 17 s each on 16 vCPUs (AMD EPYC).", "r²SCAN+rVV10 relaxation of a slab in our DFT code, 3 runs (56 to 128 atoms): 130 to 910 s each on 16 vCPUs (Intel Xeon).", "r²SCAN+rVV10 single point of a slab in our DFT code, 3 runs (56 to 128 atoms): 73 to 337 s each on 16 vCPUs (Intel Xeon)."]}